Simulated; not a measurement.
{"property": "ideal tensile strength", "host": "GaP", "host_structure": "zinc-blende", "load": "tension along [1 0 0]", "series": ["Ideal strengths of zinc-blende GaP", "The ideal strength of zinc-blende crystals in tension along [1 0 0]"], "definition": "The crystal is stretched along [1 0 0], which is z, with its atoms and the other five stresses relaxed. The x axis is along [0 1 0]. The ideal strength is the first peak of the true stress against the engineering strain, along a path that keeps the cell's periodicity and the symmetry that the load leaves. It is an upper bound for a crystal with no defects, and real ones usually fail far below it.", "method": "r²SCAN, PBEsol and RPBE each relaxed the crystal and followed its own path, in VASP 6.6.1 (a patched build), in a cell of 2 atoms with 5,832 k-points and Gaussian smearing of 0.1 eV. All values are from plane waves to 600 eV and the PAW datasets Ga_h and P_h. Stresses were corrected for the basis's Pulay stress. An optimiser of ours relaxed whatever the load's symmetry leaves free, until what was left should change the stress by about 1% or 0.02 GPa, though a point, even the peak, can be some 6% high where the crystal is about to give way. The highest point was then nudged, within that symmetry, and relaxed again more tightly. A fall of under 2% or 0.03 GPa isn't counted as a peak. The peak is the highest calculated point, so its strain can be off by half a step, and its stress can be about 2% low. HSE06 is a single point at r²SCAN's peak, on 125 k-points. Its stress is the slope of its energy along that path, with r²SCAN's change to the finer mesh added, so it only estimates its own peak. The runs had no spin, and at the highest stress a start from parallel moments found no lower state. r²SCAN's path was tested near its highest stress, and further back if it was unstable there. The test took the phonons by finite displacements (Phonopy), at the 16 wavevectors of a supercell of 32 atoms with 64 k-points, and long waves in every direction from the elastic constants under that stress. It misses instabilities at other wavevectors, and any that has healed by that strain. Wavevectors are in the conventional cell's reciprocal vectors. Gaps are those on the k-mesh. There is no spin–orbit coupling, zero-point motion or temperature.", "known_errors": "On the cases calculated so far, the main method missed its check against published measurements, most of them taken from abstracts or at second hand: the limit in tension should be at least the strength of the best whiskers, nanowires and sheets, and was 2.4 times that at the median of 31 axes. But it was over 10% below in 5, mostly fcc metals along [1 1 0], whose measurements are themselves doubtful. Over all, the order was right in 84% of the pairs whose measurements differ by over 30%. In a sample of cases, a finer k-mesh with less smearing moved most peaks by under 1%, but several metals' by up to 7%. Where a curve pauses, the mesh can also decide whether that pause counts as the first peak, and so change the value severalfold. Single points in a second code, our DFT code, on the same structures gave most peak stresses within 2%, and all over 1 GPa within 6%. Where PBEsol's peak was estimated in the same way as HSE06's, as a test, it missed that functional's own by 1% at the median, but by over 10% in a few cases.", "doubts": ["Some of these results are doubtful; see the notes after them."], "peak_stress_GPa": {"r2SCAN": 28.3, "PBEsol": 25.1, "RPBE": 22.3, "HSE06": 28.5}, "agreement": "The methods span 6.2 GPa, or 24% of their mean size.", "strain_at_the_peak_percent": {"r2SCAN": 32.5, "PBEsol": 30.0, "RPBE": 32.5}, "how_the_path_ends": {"r2SCAN, PBEsol and RPBE": "The stress passes through a smooth peak."}, "earlier_instability": "In r²SCAN no tested phonon or long wave is clearly unstable at a strain of 30.0%, where the stress is 98% of its highest.", "peak_stress_over_modulus_under_this_load_r2SCAN": 0.269, "unstrained_crystal": {"space_group": "F-43m (216)", "conventional_cell_to_which_the_indices_refer": {"r2SCAN": {"a_ang": 5.452}, "PBEsol": {"a_ang": 5.441}, "RPBE": {"a_ang": 5.555}}, "modulus_under_this_load_from_the_elastic_constants_r2SCAN_GPa": 105, "the_same_from_a_parabola_through_the_path's_first_three_points_r2SCAN_GPa": 105, "structure_r2SCAN": {"cell_ang": [[2.726, 2.726, 0.0], [0.0, 2.726, 2.726], [2.726, 0.0, 2.726]], "atoms_ang": ["Ga 0.000 0.000 0.000", "P 1.363 1.363 1.363"]}}, "path_r2SCAN": {"columns": ["strain_percent", "stress_GPa", "energy_meV_per_atom", "volume_change_percent", "strain_along_x_percent", "strain_along_y_percent", "the_Ga–P_bond_that_stretches_most_ang", "gap_eV"], "rows": ["0.0 | 0.0 | 0.0 | 0.0 | 0.0 | 0.0 | 2.361 | 1.85", "1.0 | 1.07 | 0.7 | 0.4 | -0.3 | -0.3 | 2.364 | 1.8", "2.5 | 2.73 | 4.2 | 1.0 | -0.7 | -0.7 | 2.37 | 1.71", "5.0 | 5.62 | 17.1 | 2.2 | -1.3 | -1.3 | 2.38 | 1.58", "7.5 | 8.56 | 38.8 | 3.4 | -1.9 | -1.9 | 2.392 | 1.46", "10.0 | 11.5 | 69.2 | 4.8 | -2.4 | -2.4 | 2.406 | 1.29", "12.5 | 14.4 | 108.0 | 6.2 | -2.8 | -2.8 | 2.421 | 1.05", "15.0 | 17.2 | 155.0 | 7.8 | -3.2 | -3.2 | 2.437 | 0.81", "17.5 | 19.9 | 209.8 | 9.5 | -3.5 | -3.5 | 2.455 | 0.57", "20.0 | 22.2 | 271.8 | 11.3 | -3.7 | -3.7 | 2.474 | 0.29", "22.5 | 24.3 | 340.0 | 13.2 | -3.9 | -3.9 | 2.494 | 0.0", "25.0 | 26.0 | 413.6 | 15.2 | -4.0 | -4.0 | 2.515 | 0.0", "27.5 | 27.2 | 491.0 | 17.1 | -4.2 | -4.2 | 2.536 | 0.0", "30.0 | 27.9 | 570.8 | 18.8 | -4.4 | -4.4 | 2.556 | 0.0", "32.5 | 28.3 | 651.8 | 20.1 | -4.8 | -4.8 | 2.575 | 0.0", "35.0 | 28.3 | 732.7 | 21.2 | -5.2 | -5.2 | 2.593 | 0.0", "37.5 | 27.6 | 811.7 | 21.7 | -5.9 | -5.9 | 2.608 | 0.0"]}, "tests_of_stability_r2SCAN": {"columns": ["strain_percent", "lowest_phonon", "stiffness_of_the_softest_long_wave_GPa"], "rows": ["30.0 | 2.05 THz at q = (0, 0.5, -0.5) | 3.4"]}, "path_PBEsol_strain_percent_and_stress_GPa": "0.0 -0.01; 1.0 0.98; 2.5 2.52; 5.0 5.17; 7.5 7.95; 10.0 10.7; 12.5 13.4; 15.0 16.0; 17.5 18.5; 20.0 20.6; 22.5 22.4; 25.0 23.6; 27.5 24.5; 30.0 25.1; 32.5 25.1; 35.0 24.1", "path_RPBE_strain_percent_and_stress_GPa": "0.0 -0.02; 1.0 0.91; 2.5 2.34; 5.0 4.81; 7.5 7.29; 10.0 9.75; 12.5 12.1; 15.0 14.4; 17.5 16.4; 20.0 18.2; 22.5 19.7; 25.0 20.9; 27.5 21.7; 30.0 22.1; 32.5 22.3; 35.0 22.2; 37.5 21.5", "at_the_highest_stress_r2SCAN": {"space_group": "I-4m2 (119)", "stresses_xx_yy_zz_yz_xz_xy_GPa_tension_positive": [0.0, 0.0, 28.3, 0.0, 0.0, 0.0], "bonds_in_the_cell_with_their_lengths_unstrained_and_here_ang": ["4 Ga–P: 2.36 to 2.57"], "structure": {"cell_ang": [[2.596, 2.596, 0.0], [0.0, 2.596, 3.612], [2.596, 0.0, 3.612]], "atoms_ang": ["Ga 0.000 0.000 0.000", "P 1.298 1.298 1.806"]}}, "gaps_there_on_HSE06's_mesh_eV": {"HSE06": 0.0, "r2SCAN": 0.0}, "notes_on_the_results": {"doubts": ["HSE06's estimate is rough, since on its coarser k-mesh the same estimate of r²SCAN's own stress is 6% off."]}, "run_times": ["r²SCAN relaxation of the crystal, in VASP (2 atoms): 172 s on 16 vCPUs (AMD EPYC).", "r²SCAN relaxations along the path, in VASP, 2 runs (2 atoms): 156 to 1,215 s each on 16 vCPUs (AMD EPYC).", "r²SCAN single point at the peak, and a trial of moments, in VASP (2 atoms): 241 s on 16 vCPUs (AMD EPYC).", "HSE06 single point at the peak, in VASP (2 atoms): 92 s on 32 vCPUs (AMD EPYC).", "r²SCAN single point at the peak, in VASP (2 atoms): 20 s on 16 vCPUs (AMD EPYC).", "r²SCAN phonons and stiffness of the unstrained crystal, in VASP (32 atoms): 3,391 s on 32 vCPUs (AMD EPYC).", "r²SCAN phonons and stiffness of the strained crystal, in VASP (32 atoms): 5,433 s on 32 vCPUs (AMD EPYC).", "PBEsol relaxation of the crystal, in VASP (2 atoms): 17 s on 16 vCPUs (AMD EPYC).", "PBEsol relaxations along the path, in VASP (2 atoms): 384 s on 16 vCPUs (AMD EPYC).", "RPBE relaxation of the crystal, in VASP (2 atoms): 32 s on 16 vCPUs (AMD EPYC).", "RPBE relaxations along the path, in VASP (2 atoms): 397 s on 16 vCPUs (AMD EPYC)."]}